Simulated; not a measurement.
{"formula": "Fr2(NO2)(NO3)", "space_group": "Ima2", "property": "orbital make-up of the electronic states", "method": {"name": "r²SCAN, with Löwdin's projections of the states", "program": "our DFT code", "known_error": "In our tests on 61 crystals, our DFT code and VASP agreed within 0.05 eV on a centre and 1 point on a share nine times in ten, but another choice of orbitals often changes a share by 10 to 60% of itself, and typically moves a centre by 0.1 eV, or by 0.3 for an early metal's d and 0.7 for a metal's p."}, "notes": ["Our DFT code projects the states on free atoms' orbitals, made orthogonal by Löwdin's method, and our own script averages over energy, so counts and shares are approximate.", "A shell's centre is the mean energy of the middle 80% of its filled states, over all its element's atoms, and its marks are the means around their 10% and 90% points. Its count includes its share of the bonds, so a formally empty shell has one too.", "What a shell has below the lowest energy that is counted, as in the 2s bands of N, O and F, is left out, so its count can be short.", "Energies are from the valence-band top, and states are counted down to −12 eV. A shell may have gaps between its marks, so its centre is a mean and needn't be a level. Weight in a distant band can pull a mark far out, and the centre too.", "The shares of the highest filled and the lowest empty state are means over any states that are degenerate with them. Those within 0.3 eV can differ, since a flatter band nearby can outweigh that state.", "The rest of the states lies in shells that aren't named, such as most elements' outer s, or in no orbital, as between the atoms. Most metals' empty p shells aren't projected on, so their neighbours' counts and shares take in part of that weight.", "The values leave out spin–orbit coupling.", "The remaining notes are on the crystal's structure and ground state.", "Nearly all the compounds of Fr from which the hull is built are copies of like elements' compounds, so a missing competing phase is likelier than usual.", "The gap in r²SCAN is typically 20 to 30% too narrow, by our tests."], "values": {"filled_shells": {"N 2p": {"electrons_per_atom": 2.2, "centre_eV": -7.29, "lower_mark_eV": -9.1, "upper_mark_eV": -3.0}, "O 2p": {"electrons_per_atom": 4.5, "centre_eV": -3.88, "lower_mark_eV": -9.1, "upper_mark_eV": -0.9}}, "shares_within_0.3_eV_of_the_valence_band_top_percent": {"O 2p": 61, "N 2p": 20, "the rest": 19}, "shares_within_0.3_eV_of_the_conduction_band_bottom_percent": {"O 2p": 53, "N 2p": 39, "the rest": 8}, "shares_of_the_highest_filled_state_percent": {"O 2p": 61, "N 2p": 20, "the rest": 18}, "shares_of_the_lowest_empty_state_percent": {"O 2p": 48, "N 2p": 40, "the rest": 12}}, "structure": {"cell": {"a": 17.778, "b": 6.737, "c": 6.118}, "sites": [["Fr", "8c", 0.1158, 0.0056, 0], ["N", "4a", 0, 0, 0.5061], ["N", "4b", 0.25, 0.0285, 0.5455], ["O", "4b", 0.25, 0.1759, 0.6721], ["O", "8c", 0.0009, 0.6569, 0.8947], ["O", "8c", 0.1887, 0.5448, 0.9843]], "relaxed_in": "r²SCAN", "starting_structure": "a guess, made by putting other elements into another crystal's structure, with its cell estimated from like compounds, by learned potentials and a fit to DFT's volumes"}, "ground_state": {"method": "r²SCAN", "program": "our DFT code", "energy_above_hull_meV_per_atom": 9, "magnetic_order": "none"}, "run_times": {"this_property": ["Our DFT code, r²SCAN single point with density of states (18 atoms, 5×5×5 k-mesh, 10×10×10 k-mesh for the density of states): 2.5 min on 16 vCPUs (Intel Xeon)."]}}